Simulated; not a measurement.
{"formula": "BaICl", "space_group": "Pnma", "property": "orbital make-up of the electronic states", "method": {"name": "r²SCAN+rVV10, with Löwdin's projections of the states", "program": "our DFT code", "known_error": "In our tests on 61 crystals, our DFT code and VASP agreed within 0.05 eV on a centre and 1 point on a share nine times in ten, but another choice of orbitals often changes a share by 10 to 60% of itself, and typically moves a centre by 0.1 eV, or by 0.3 for an early metal's d and 0.7 for a metal's p."}, "notes": ["Our DFT code projects the states on free atoms' orbitals, made orthogonal by Löwdin's method, and our own script averages over energy, so counts and shares are approximate.", "A shell's centre is the mean energy of the middle 80% of its filled states, over all its element's atoms, and its marks are the means around their 10% and 90% points. Its count includes its share of the bonds, so a formally empty shell has one too.", "Energies are from the valence-band top, and states are counted down to −17 eV. A shell may have gaps between its marks, so its centre is a mean and needn't be a level. Weight in a distant band can pull a mark far out, and the centre too.", "The shares of the highest filled and the lowest empty state are means over any states that are degenerate with them. Those within 0.3 eV can differ, since a flatter band nearby can outweigh that state.", "The rest of the states lies in shells that aren't named, such as most elements' outer s, or in no orbital, as between the atoms. Most metals' empty p shells aren't projected on, so their neighbours' counts and shares take in part of that weight.", "The empty d shell of Ba is projected on for the shares, and not for the counts.", "The d shell of Ba is wide enough to take in part of the neighbours' states, so its weight in the filled states can be too high.", "These states are calculated without spin–orbit coupling, which would split Ba 5p and I 5p.", "The remaining notes are on the crystal's structure and ground state.", "The gap of a halide in r²SCAN+rVV10 is typically 25 to 35% too narrow, by our tests.", "With spin–orbit coupling a gap in r²SCAN+rVV10 is usually too narrow, so it needn't be nearer the real one than the gap without."], "values": {"filled_shells": {"Ba 5p": {"electrons_per_atom": 6.0, "centre_eV": -11.68, "lower_mark_eV": -12.1, "upper_mark_eV": -11.1}, "I 5p": {"electrons_per_atom": 5.7, "centre_eV": -1.01, "lower_mark_eV": -2.4, "upper_mark_eV": -0.3}, "Cl 3p": {"electrons_per_atom": 5.8, "centre_eV": -2.19, "lower_mark_eV": -2.8, "upper_mark_eV": -1.0}}, "shares_within_0.3_eV_of_the_valence_band_top_percent": {"I 5p": 83, "Cl 3p": 13, "Ba 5d": 3, "the rest": 2}, "shares_within_0.3_eV_of_the_conduction_band_bottom_percent": {"Ba 5d": 79, "I 5p": 1, "Cl 3p": 1, "the rest": 19}, "shares_of_the_highest_filled_state_percent": {"I 5p": 80, "Cl 3p": 17, "Ba 5d": 1, "the rest": 1}, "shares_of_the_lowest_empty_state_percent": {"Ba 5d": 79, "Cl 3p": 1, "the rest": 20}}, "structure": {"cell": {"a": 8.538, "b": 4.984, "c": 9.67}, "sites": [["Ba", "4c", 0.2185, 0.25, 0.1201], ["I", "4c", 0.4763, 0.25, 0.8284], ["Cl", "4c", 0.3548, 0.25, 0.4326]], "relaxed_in": "r²SCAN+rVV10", "starting_structure": "a guess, made by putting other elements into another crystal's structure, and relaxing or resizing it with learned potentials"}, "ground_state": {"method": "r²SCAN+rVV10", "program": "our DFT code", "energy_above_hull_meV_per_atom": 0, "magnetic_order": "none"}, "notes_on_the_results": {"notes": ["The highest energy at which Ba 5p holds most of the states is −11.30 eV, and the next band begins 0.15 eV above that."]}, "run_times": {"this_property": ["Our DFT code, r²SCAN+rVV10 single point with density of states, 2 runs (12 atoms, 45 k-points, 462-point k-mesh for the density of states): 43 to 62 s each on 16 vCPUs (Intel Xeon).", "Of these, the runs added for the analysis of the shells (methods run: r²SCAN+rVV10) used 11 vCPU-minutes.", "Of these, the runs added for the analysis of the band edges (methods run: r²SCAN+rVV10) used 17 vCPU-minutes.", "A calculation may also rest on runs that weren't added for it."]}}